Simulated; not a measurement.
{"material": "P6₃/mmc Re(10-10) on Cmc2₁ Bi₂SiO₅(110)", "family": "metals on semiconductors and insulators", "design": {"substrate": "Bi2SiO5", "film": "Re", "fit": 1}, "method": "One abrupt interface between two stoichiometric slabs in vacuum, at 0 K, with the film strained to the substrate. Indices are on the axes of each space group's standard setting. Each crystal was relaxed beforehand in r²SCAN+rVV10 in VASP. The learned potential PET-MAD ranked its faces and endings, and with D3 chose the arrangement, and but for magnetic metals and some other magnets set the film's thinning and inner displacements and each slab's far face, which DFT holds as they are. r²SCAN+rVV10 in our DFT code (PAW, 480 eV, dipole correction) relaxed up to 6 Å on each side of the interface, and the same atoms of each slab alone, for up to three pairs of endings. The values are those of the pair with the highest work of separation less the cost of its two cuts, which is the potential's less what the bare slabs gain in DFT. Band edges are those of the unstrained bulk crystals in HSE06, plus any spin–orbit shift, lined up by the atoms' potentials in each slab's middle, and followed to the interface along any field there. The spin–orbit shifts of Bi₂SiO₅ are HSE06's own, on that build. They're how far the whole zone's edges move, against the mean potential, when the coupling is turned on.", "check_against_measurements": {"summary": "The barriers were compared with published measurements on 249 pairs, whatever face was measured and with a pair's two barriers related by its measured gap, and were 0.45 eV off for electrons and 0.53 for holes (root mean square), with the largest misses on wide gaps. Their differences between two substrates under one metal beat predicting none, though for electrons only narrowly without the gaps of over 5 eV, but those between two metals on one substrate didn't: they were 0.44 eV off against 0.38, though 70% of those measured at 0.2 eV or more had the right sign. The works were compared with those of 62 pairs, mostly from liquid drops on ceramics or glass and then raised by 28% (the median by which the solid metals' calculated surface energies exceed their liquids' measured surface tensions), and were 0.76 J/m² too high on average, most of all on nitrides, SiC and diamond, and their differences were worse than predicting none (1.04 against 0.54 J/m²). The dipole is unchecked. Where two metals' barriers were calculated to differ by 0.65 eV or more, the measured difference was typically a third of that, so a ranking of metals is the calculation's, and may not hold in real contacts. The 25 electron barriers that were calculated at 0.6 eV or less, with 1.5 eV or more for holes, were 0.5 eV too low on average. About a fifth of the library was added after this comparison: most of its magnets, ordered alloys and semimetals, every crystal of over 24 atoms, and those with Pr, Nd or a noble gas. Eleven electron barriers with those metals, seven of them Cr's, were then 0.77 eV off, or 0.43 without Cr on BN, which was 2.2 eV too low. Three more were stopped unfinished.", "properties": {"electron barrier": {"bar": "missed, with an error in a change of substrate of 0.63 eV, against a bar of 0.40 and 1.31 for predicting no change", "least_change_taken_as_resolved": "0.65 eV"}, "hole barrier": {"bar": "missed, with an error in a change of substrate of 0.80 eV, against a bar of 0.40 and 1.71 for predicting no change", "least_change_taken_as_resolved": "0.8 eV"}}, "failed": {"a barrier's change between two metals on one substrate": "an error of 0.44 eV, against a bar of 0.40 and 0.38 for predicting no change", "work of separation": "an error in a change of 1.04 J/m², against a bar of 0.45 and 0.54 for predicting no change"}}, "known_limit": "Against measurements of liquid metals on crystals with a gap, this method's works of separation did worse than predicting no change. They are those of ideal, clean faces, and can be many times the measured ones, above all on diamond, SiC and nitrides. Our DFT code often warns that a k-mesh, which is shifted off Γ, lacks the crystal's symmetry. For 107 bulk crystals with that warning, the HSE06 gaps were within 0.1 eV of VASP's. Its effect on the slabs is untested.", "warnings": ["Nothing tests how far the two crystals would react in time, or whether this interface could be grown. Other faces, endings or oxygen contents can give very different values."], "caution": "Some of these results are doubtful; see the notes after them.", "substrate": {"formula": "Bi2SiO5", "space_group": "Cmc2_1", "lattice_lengths_A": [15.134, 5.467, 5.31], "face": "(110)", "cells_in_the_ending": 1, "outer_planes_before_relaxing": "BiO, O₃ at 1.0 Å, Si at 1.4 Å, Bi at 1.7 Å", "on_the_relaxed_bare_face": "each element's outermost atom lies at a depth of 0.0 Å for Bi, 0.5 Å for O and 1.8 Å for Si", "hse06_gap_eV": 3.65, "r2scan_rvv10_gap_without_spin_orbit_coupling_eV": 3.26, "spin_orbit_coupling_included": true, "bare_ionisation_energy_eV": 5.96, "bare_electron_affinity_eV": 2.31}, "film": {"formula": "Re", "space_group": "P6_3/mmc", "lattice_lengths_A": [2.751, 2.751, 4.448], "face": "(10-10)", "cells_in_the_ending": 1, "outer_planes_before_relaxing": "Re, Re at 0.8 Å, Re at 2.4 Å", "note": "The lattice lengths are the unstrained crystal's, and the bare levels the strained film's.", "bare_work_function_eV": 4.82}, "fit": "7 cells of Re(10-10) on 2 of Bi₂SiO₅(110), with [1-21-3] along [001], in 85.4 Å² and 198 atoms; the film is strained by +1.8% and −2.0% in the plane and +0.3% along its normal", "values": {"electron_barrier_eV": 1.06, "hole_barrier_eV": 2.59, "work_of_separation_J_per_m2": 1.85, "shortest_distance_across_A": 1.8, "interface_dipole_eV": 1.44}, "standard_errors": {}, "definitions": {"electron_barrier_eV": "The substrate's conduction edge less the Fermi level.", "hole_barrier_eV": "The Fermi level less the substrate's valence edge.", "work_of_separation_J_per_m2": "The energy to part the interface into two relaxed slabs, with the film still strained.", "shortest_distance_across_A": "The shortest distance between an atom of the substrate and one of the film.", "interface_dipole_eV": "How far joining raises the film's levels against the substrate's, from where a common vacuum level puts them."}, "search": ["the learned potential PET-MAD, with D3's dispersion, relaxed 32 placings, and has a work of separation of 1.90 J/m² for this one", "Bi₂SiO₅ ends, before relaxing and in one cell of its face, in BiO, O₃ at 1.0 Å, Si at 1.4 Å, Bi at 1.7 Å", "Re ends, before relaxing and in one cell of its face, in Re, Re at 0.8 Å, Re at 2.4 Å"], "other_endings": [], "bonding": "shortest distance across 1.80 Å (Re–O, the film's atom first); contacts within 1.17 times their covalent radii and 0.7 Å of both atoms' shortest: Re–O 5.9 per nm² at 1.80–2.10 Å, Re–Bi 5.9 per nm² at 2.84–3.04 Å", "structure": {"cell_A": [[5.31, 0.0, 0.0], [0.0, 16.092, 0.0], [0.0, 0.0, 46.08]], "symbols": "Bi O O O O Si Bi O O Bi Si O O O O Bi Bi O O O O Si Bi O O Bi Si O O O O Bi Bi O O O O Si Bi O O Bi Si O O O O Bi Bi O O O O Si Bi O O Bi Si O O O O Bi Bi O O O O Si Bi O O Bi Si O O O O Bi Bi O O O O Si Bi O O Bi Si O O O O Bi Bi O O O O Si Bi O O Bi Si O O O O Bi Bi O O O O Si Bi O O Bi Si O O O O Bi Re Re Re Re Re Re Re Re Re Re Re Re Re Re Re Re Re Re Re Re Re Re Re Re Re Re Re Re Re Re Re Re Re Re Re Re Re Re Re Re Re Re Re Re Re Re Re Re Re Re Re Re Re Re Re Re Re Re Re Re Re Re Re Re Re Re Re Re Re Re", "substrate_atoms": 128, "positions_from_the_learned_potential_A": [[4.85, 4.35, 7.04], [3.32, 5.76, 7.53], [3.7, 2.76, 7.63], [0.66, 3.65, 8.65], [3.2, 0.24, 8.66], [3.05, 6.72, 8.81], [5.04, 1.54, 8.83], [1.51, 6.43, 9.37], [4.14, 6.16, 9.93], [2.44, 3.78, 10.16], [0.35, 6.21, 10.55], [0.7, 4.8, 11.23], [4.1, 2.15, 10.64], [1.43, 2.04, 10.83], [0.42, 7.44, 11.57], [2.65, 0.34, 11.72], [5.3, 2.79, 12.39], [3.05, 3.94, 12.46], [4.11, 1.1, 13.28], [1.45, 1.06, 13.37], [3.05, 6.56, 13.41], [2.94, 4.98, 13.69], [0.02, 7.51, 14.03], [1.52, 4.69, 14.49], [4.18, 4.6, 14.73], [2.68, 1.78, 15.2], [0.28, 4.31, 15.53], [0.39, 2.73, 15.82], [4.11, 0.18, 15.85], [1.45, 0.14, 15.95], [0.39, 5.34, 16.76], [2.68, 6.47, 16.89], [0.02, 0.96, 17.47], [3.05, 2.09, 17.6], [4.11, 7.29, 18.42], [1.45, 7.25, 18.52], [3.05, 4.7, 18.55], [2.94, 3.12, 18.83], [0.02, 5.65, 19.17], [1.52, 2.83, 19.63], [4.18, 2.74, 19.88], [2.68, 7.97, 20.34], [0.28, 2.45, 20.68], [0.39, 0.87, 20.96], [4.11, 6.37, 20.99], [1.45, 6.33, 21.09], [0.41, 3.49, 21.91], [2.64, 4.57, 22.03], [5.31, 7.21, 22.55], [2.8, 0.17, 22.69], [3.95, 5.4, 23.86], [1.28, 5.36, 23.5], [2.94, 2.81, 23.5], [2.78, 1.26, 23.86], [0.05, 3.77, 24.3], [1.35, 1.16, 24.69], [4.02, 0.87, 24.89], [2.39, 6.19, 25.35], [0.13, 0.55, 25.63], [0.94, 7.79, 26.95], [3.79, 5.84, 26.99], [1.37, 4.47, 26.03], [0.11, 1.41, 26.99], [2.9, 2.84, 27.06], [4.85, 12.39, 7.04], [3.32, 13.81, 7.53], [3.7, 10.8, 7.63], [0.66, 11.7, 8.65], [3.2, 8.29, 8.66], [3.05, 14.76, 8.81], [5.04, 9.58, 8.83], [1.51, 14.47, 9.37], [4.14, 14.21, 9.93], [2.44, 11.82, 10.16], [0.35, 14.25, 10.55], [0.7, 12.84, 11.23], [4.1, 10.19, 10.64], [1.43, 10.09, 10.83], [0.42, 15.49, 11.57], [2.65, 8.38, 11.72], [5.3, 10.83, 12.39], [3.05, 11.99, 12.46], [4.11, 9.14, 13.28], [1.45, 9.11, 13.37], [3.05, 14.6, 13.41], [2.94, 13.02, 13.69], [0.02, 15.55, 14.03], [1.52, 12.73, 14.49], [4.18, 12.64, 14.73], [2.68, 9.83, 15.2], [0.28, 12.36, 15.53], [0.39, 10.78, 15.82], [4.11, 8.23, 15.85], [1.45, 8.19, 15.95], [0.39, 13.39, 16.76], [2.68, 14.52, 16.89], [0.02, 9.0, 17.47], [3.05, 10.13, 17.6], [4.11, 15.33, 18.42], [1.45, 15.3, 18.52], [3.05, 12.74, 18.55], [2.94, 11.16, 18.83], [0.02, 13.7, 19.17], [1.52, 10.88, 19.63], [4.18, 10.79, 19.88], [2.68, 16.01, 20.34], [0.28, 10.5, 20.68], [0.39, 8.92, 20.96], [4.11, 14.41, 20.99], [1.45, 14.38, 21.09], [0.39, 11.47, 21.95], [2.79, 12.76, 22.06], [0.11, 15.14, 22.66], [3.03, 8.2, 22.84], [4.16, 13.48, 23.6], [1.49, 13.51, 23.58], [3.21, 10.78, 23.79], [2.98, 9.23, 24.07], [0.17, 11.95, 24.23], [1.46, 9.05, 24.76], [4.18, 8.62, 25.15], [2.41, 14.4, 26.15], [0.3, 8.89, 25.94], [0.33, 15.08, 25.79], [4.09, 12.77, 26.9], [1.49, 12.53, 26.19], [0.1, 10.26, 26.79], [2.78, 10.92, 26.83], [4.43, 8.27, 39.04], [1.78, 8.27, 38.39], [3.68, 9.42, 36.81], [1.02, 9.42, 35.99], [4.43, 8.27, 34.39], [1.78, 8.28, 33.6], [3.68, 9.43, 32.0], [1.02, 9.42, 31.13], [4.33, 8.27, 29.66], [1.74, 8.24, 28.85], [0.64, 5.98, 39.04], [3.3, 5.97, 38.39], [5.2, 7.12, 36.81], [2.53, 7.12, 35.99], [0.64, 5.98, 34.39], [3.29, 5.98, 33.62], [5.18, 7.13, 32.02], [2.53, 7.13, 31.24], [0.71, 5.99, 29.68], [3.4, 5.97, 28.76], [2.15, 3.68, 39.04], [4.82, 3.67, 38.39], [1.4, 4.82, 36.81], [4.05, 4.82, 35.99], [2.16, 3.68, 34.39], [4.8, 3.67, 33.61], [1.39, 4.82, 32.03], [4.06, 4.83, 31.22], [2.18, 3.72, 29.66], [4.85, 3.69, 29.02], [5.19, 15.17, 39.04], [2.54, 15.17, 38.39], [4.44, 0.23, 36.81], [1.77, 0.23, 35.99], [5.19, 15.17, 34.39], [2.53, 15.16, 33.61], [4.42, 0.22, 32.02], [1.77, 0.24, 31.24], [5.19, 15.18, 29.64], [2.51, 15.17, 28.99], [3.67, 1.38, 39.04], [1.02, 1.37, 38.39], [2.92, 2.53, 36.81], [0.26, 2.53, 35.99], [3.67, 1.38, 34.39], [1.02, 1.38, 33.61], [2.94, 2.53, 32.0], [0.29, 2.51, 31.18], [3.66, 1.35, 29.66], [1.05, 1.39, 28.77], [1.4, 12.87, 39.04], [4.06, 12.87, 38.39], [0.64, 14.02, 36.81], [3.29, 14.02, 35.99], [1.4, 12.87, 34.39], [4.06, 12.87, 33.6], [0.63, 14.01, 31.99], [3.27, 14.01, 31.22], [1.36, 12.86, 29.62], [4.1, 12.95, 28.74], [2.91, 10.57, 39.04], [0.26, 10.57, 38.39], [2.16, 11.72, 36.81], [4.81, 11.72, 35.99], [2.92, 10.57, 34.39], [0.25, 10.57, 33.59], [2.15, 11.71, 32.0], [4.8, 11.71, 31.19], [2.92, 10.61, 29.63], [0.25, 10.52, 28.86]], "relaxed_positions_A": [[4.85, 4.35, 7.04], [3.32, 5.76, 7.53], [3.7, 2.76, 7.63], [0.66, 3.65, 8.65], [3.2, 0.24, 8.66], [3.05, 6.72, 8.81], [5.04, 1.54, 8.83], [1.51, 6.43, 9.37], [4.14, 6.16, 9.93], [2.44, 3.78, 10.16], [0.35, 6.21, 10.55], [0.7, 4.8, 11.23], [4.1, 2.15, 10.64], [1.43, 2.04, 10.83], [0.42, 7.44, 11.57], [2.65, 0.34, 11.72], [5.3, 2.79, 12.39], [3.05, 3.94, 12.46], [4.11, 1.1, 13.28], [1.45, 1.06, 13.37], [3.05, 6.56, 13.41], [2.94, 4.98, 13.69], [0.02, 7.51, 14.03], [1.52, 4.69, 14.49], [4.18, 4.6, 14.73], [2.68, 1.78, 15.2], [0.28, 4.31, 15.53], [0.39, 2.73, 15.82], [4.11, 0.18, 15.85], [1.45, 0.14, 15.95], [0.39, 5.34, 16.76], [2.68, 6.47, 16.89], [0.02, 0.96, 17.47], [3.05, 2.09, 17.6], [4.11, 7.29, 18.42], [1.45, 7.25, 18.52], [3.05, 4.7, 18.55], [2.94, 3.12, 18.83], [0.02, 5.65, 19.17], [1.52, 2.83, 19.63], [4.18, 2.74, 19.88], [2.68, 7.97, 20.34], [0.28, 2.45, 20.68], [0.39, 0.87, 20.96], [4.11, 6.37, 20.99], [1.45, 6.33, 21.09], [0.4, 3.5, 21.9], [2.66, 4.57, 22.03], [5.32, 7.19, 22.56], [2.77, 0.18, 22.7], [3.95, 5.41, 23.83], [1.27, 5.36, 23.48], [2.91, 2.83, 23.48], [2.77, 1.28, 23.85], [0.07, 3.77, 24.3], [1.35, 1.19, 24.72], [4.02, 0.92, 24.87], [2.39, 6.18, 25.32], [0.12, 0.55, 25.6], [0.96, 7.82, 26.95], [3.78, 5.92, 27.0], [1.41, 4.45, 25.96], [0.08, 1.29, 27.03], [2.92, 2.78, 27.13], [4.85, 12.39, 7.04], [3.32, 13.81, 7.53], [3.7, 10.8, 7.63], [0.66, 11.7, 8.65], [3.2, 8.29, 8.66], [3.05, 14.76, 8.81], [5.04, 9.58, 8.83], [1.51, 14.47, 9.37], [4.14, 14.21, 9.93], [2.44, 11.82, 10.16], [0.35, 14.25, 10.55], [0.7, 12.84, 11.23], [4.1, 10.19, 10.64], [1.43, 10.09, 10.83], [0.42, 15.49, 11.57], [2.65, 8.38, 11.72], [5.3, 10.83, 12.39], [3.05, 11.99, 12.46], [4.11, 9.14, 13.28], [1.45, 9.11, 13.37], [3.05, 14.6, 13.41], [2.94, 13.02, 13.69], [0.02, 15.55, 14.03], [1.52, 12.73, 14.49], [4.18, 12.64, 14.73], [2.68, 9.83, 15.2], [0.28, 12.36, 15.53], [0.39, 10.78, 15.82], [4.11, 8.23, 15.85], [1.45, 8.19, 15.95], [0.39, 13.39, 16.76], [2.68, 14.52, 16.89], [0.02, 9.0, 17.47], [3.05, 10.13, 17.6], [4.11, 15.33, 18.42], [1.45, 15.3, 18.52], [3.05, 12.74, 18.55], [2.94, 11.16, 18.83], [0.02, 13.7, 19.17], [1.52, 10.88, 19.63], [4.18, 10.79, 19.88], [2.68, 16.01, 20.34], [0.28, 10.5, 20.68], [0.39, 8.92, 20.96], [4.11, 14.41, 20.99], [1.45, 14.38, 21.09], [0.38, 11.48, 21.94], [2.8, 12.75, 22.05], [0.12, 15.14, 22.67], [3.03, 8.22, 22.83], [4.17, 13.47, 23.58], [1.5, 13.5, 23.56], [3.17, 10.81, 23.78], [2.98, 9.25, 24.06], [0.18, 11.96, 24.24], [1.46, 9.06, 24.75], [4.19, 8.67, 25.14], [2.39, 14.42, 26.15], [0.31, 8.91, 25.94], [0.32, 15.06, 25.68], [4.1, 12.74, 26.92], [1.48, 12.55, 26.17], [0.13, 10.27, 26.82], [2.74, 10.96, 26.86], [4.39, 8.27, 39.09], [1.74, 8.27, 38.44], [3.64, 9.42, 36.87], [0.98, 9.42, 36.05], [4.39, 8.27, 34.45], [1.74, 8.28, 33.64], [3.63, 9.43, 32.05], [0.98, 9.42, 31.18], [4.27, 8.25, 29.72], [1.69, 8.19, 28.89], [0.6, 5.97, 39.09], [3.26, 5.97, 38.44], [5.16, 7.12, 36.87], [2.5, 7.12, 36.05], [0.6, 5.97, 34.45], [3.26, 5.98, 33.66], [5.16, 7.14, 32.06], [2.49, 7.12, 31.3], [0.68, 5.98, 29.73], [3.39, 5.97, 28.76], [2.12, 3.67, 39.09], [4.78, 3.67, 38.44], [1.36, 4.82, 36.87], [4.01, 4.82, 36.05], [2.12, 3.67, 34.45], [4.77, 3.67, 33.66], [1.33, 4.8, 32.08], [4.02, 4.83, 31.3], [2.1, 3.71, 29.72], [4.79, 3.67, 29.1], [5.15, 15.17, 39.09], [2.5, 15.16, 38.44], [4.4, 0.22, 36.87], [1.74, 0.22, 36.05], [5.15, 15.17, 34.45], [2.49, 15.16, 33.67], [4.36, 0.21, 32.07], [1.72, 0.24, 31.31], [5.15, 15.18, 29.7], [2.47, 15.14, 29.05], [3.63, 1.38, 39.09], [0.99, 1.37, 38.44], [2.88, 2.52, 36.87], [0.22, 2.52, 36.05], [3.64, 1.38, 34.45], [0.99, 1.38, 33.65], [2.9, 2.54, 32.05], [0.25, 2.5, 31.24], [3.6, 1.34, 29.72], [1.02, 1.35, 28.76], [1.36, 12.87, 39.09], [4.02, 12.86, 38.44], [0.61, 14.02, 36.87], [3.25, 14.02, 36.05], [1.36, 12.87, 34.45], [4.02, 12.86, 33.64], [0.62, 14.02, 32.03], [3.25, 14.02, 31.3], [1.31, 12.86, 29.67], [4.09, 12.97, 28.76], [2.88, 10.57, 39.09], [0.23, 10.57, 38.44], [2.12, 11.72, 36.87], [4.77, 11.72, 36.05], [2.88, 10.57, 34.45], [0.22, 10.57, 33.63], [2.1, 11.71, 32.05], [4.76, 11.72, 31.23], [2.89, 10.6, 29.67], [0.17, 10.47, 28.91]], "largest_force_eV_per_A": 0.071}, "notes_on_the_results": {"warnings": ["The joined cell has rearranged, moving an atom of O in Bi₂SiO₅ by 1.7 Å, and another search could end elsewhere.", "The crystals have begun to react or mix, and the values include that. These atoms have lost at least half of their shortest bonds to their own crystal, and are bonded to the other: 1 O of Bi₂SiO₅ (from Bi to Re).", "The comparison with measurements had no search of the whole zone, and took every spin–orbit shift from r²SCAN, so it doesn't test how the edges of Bi₂SiO₅ are found here."]}, "run_times": ["structure search with the learned potential PET-MAD and D3 (198 atoms): 1,064 s on 16 vCPUs (AMD EPYC).", "r²SCAN+rVV10 potentials and edges of a bulk crystal in our DFT code (16 atoms): 6 s on 16 vCPUs (AMD EPYC).", "HSE06 band edges of a bulk crystal in our DFT code (16 atoms): 21 s on 16 vCPUs (AMD EPYC).", "r²SCAN+rVV10 relaxation of a slab in our DFT code, 3 runs (70 to 198 atoms): 131 to 2,204 s each on 16 vCPUs (Intel Xeon).", "r²SCAN+rVV10 single point of a slab in our DFT code (198 atoms): 375 s on 60 vCPUs (Intel Xeon).", "r²SCAN+rVV10 single point of a slab in our DFT code, 2 runs (70 to 128 atoms): 79 to 365 s each on 16 vCPUs (Intel Xeon).", "HSE06 band edges of Bi₂SiO₅, at listed points and over the zone, in our DFT code (16 atoms): 19 s on 16 vCPUs (AMD EPYC).", "HSE06 band edges of Bi₂SiO₅ over the zone, without and with spin–orbit coupling, each started from r²SCAN, in our DFT code (16 atoms): 125 s on 16 vCPUs (Intel Xeon)."]}